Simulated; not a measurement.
{"formula": "Ba2LaCu5S6", "space_group": "C2/m", "property": "quasiparticle band gap", "method": {"name": "G₀W₀ from r²SCAN with the DFT code's correction for the incomplete basis and the self-energy's off-diagonal terms, without phonons or spin–orbit coupling, but for the values that name the coupling", "program": "The DFT code, with the basis correction and the off-diagonal terms from", "known_error": "In our tests on 40 compounds of Cu, G₀W₀ from r²SCAN with the basis correction and the self-energy's diagonal alone missed 26 measured band gaps by 0.3 eV on average (by 14% in the median) and by 0.8 at worst, and was too wide in 6 and too narrow in 20. It lay from 0.19 eV below to 0.78 eV above the 14 measured optical gaps, which excitons can lower, and differed from them by 7% in the median. Spin–orbit coupling was included in those tests."}, "notes": ["For the gap with spin–orbit coupling, each band edge is moved as the coupling moves it in r²SCAN.", "Coordinates of k are in the reciprocal axes of the conventional cell."], "structure": {"cell": {"a": 13.824, "b": 4.088, "c": 10.349, "beta": 91.73}, "sites": [["Ba", "4i", 0.2619, 0, 0.7644], ["La", "2a", 0, 0, 0], ["Cu", "2d", 0, 0.5, 0.5], ["Cu", "4i", 0.1121, 0, 0.4749], ["Cu", "4i", 0.4667, 0, 0.252], ["S", "4i", 0.0612, 0, 0.2641], ["S", "4i", 0.3498, 0, 0.4286], ["S", "4i", 0.3637, 0, 0.0679]], "relaxed_in": "r²SCAN", "starting_structure": "a guess, made by putting other elements into another crystal's structure, and relaxing or resizing it with learned potentials"}, "values": {"band_gap_eV": 1.99, "gap_type": "indirect", "valence_top_at": "Γ", "conduction_bottom_at": "zone-boundary point k = (1, 0, 0)", "least_direct_gap_eV": 2.16, "least_direct_gap_at": "near k = (0.84, 0, −0.01)", "numerical_error_eV": 0.25, "quasiparticle_weight_at_valence_top": 0.71, "quasiparticle_weight_at_conduction_bottom": 0.78, "gap_between_the_same_states_in_r²SCAN_eV": 1.12, "gap_between_the_same_states_with_bare_exchange_eV": 9.5, "band_gap_with_spin_orbit_eV": 1.98, "least_direct_gap_with_spin_orbit_eV": 2.15}, "ground_state": {"method": "r²SCAN", "program": "dft", "energy_above_hull_meV_per_atom": 5, "band_gap_eV": 1.12, "magnetic_order": "none"}, "notes_on_the_results": {"notes": ["On 24 k-points, with the screening and the empty bands cut off at 100 eV, G₀W₀'s gap is an unconverged 1.46 eV between the two states that form the edges with the basis correction, but before the bands mix. Extrapolating the mesh, from 10 and 24 points, changes that by 0.00 eV. The DFT code's own correction for the incomplete basis, taken from two further runs on that finer mesh, one without it and one with it and with the program's own choice of bands and screening cutoff, changes it by +0.52 eV. The self-energy's off-diagonal terms, which let the bands mix, are from one more run on that mesh, with more bands, and change the gap by 0.00 eV. The numerical error is about ±0.25 eV, mostly from the basis. The basis's share of that error isn't measured for this crystal, but is taken as 40% of the correction, and at least 0.25 eV. That of the mixing is taken as 1% of the gap.", "r²SCAN can mix the empty f levels of La with the d levels, which the off-diagonal terms can undo.", "The weights Z, the gaps between the same states and any remark on the bands' order are for the states before they mix.", "The compact d and f levels of Cu and La converge very slowly with the basis in GW, so where they form a band edge, the gap rests on the DFT code's correction for that basis, and may be off by a few tenths of an eV.", "Spin–orbit coupling changes r²SCAN's gap by under 0.02 eV.", "The quasiparticle equation is linearised, but for the off-diagonal terms' effect, which is the difference between its roots with and without them. The weights Z are from the runs without the basis correction.", "The DFT code gives the quasiparticle levels and their correction for the basis, and our own scripts extrapolate them in k-points and interpolate them onto a denser mesh of k-points."]}, "run_times": {"this_property": ["G₀W₀@r²SCAN quasiparticle energies with their ground state (14 atoms, 10 k-points, 745 bands, 100 eV screening cutoff): 92 s on 4 vCPUs (Intel Xeon).", "G₀W₀@r²SCAN quasiparticle energies with their ground state (14 atoms, 24 k-points, 745 bands, 100 eV screening cutoff): 62 s on 16 vCPUs (Intel Xeon).", "r²SCAN single point with band energies (14 atoms, 40 k-points, bands at 8 k-points): 18 s on 4 vCPUs (Intel Xeon).", "G₀W₀@r²SCAN quasiparticle energies without the basis correction, with their ground state (14 atoms, 24 k-points, 745 bands, 100 eV screening cutoff): 1.9 min on 4 vCPUs (Intel Xeon).", "G₀W₀@r²SCAN quasiparticle energies with the basis correction, with their ground state (14 atoms, 24 k-points, 473 bands, 100 eV screening cutoff): 95 s on 4 vCPUs (Intel Xeon).", "G₀W₀@r²SCAN quasiparticle energies with the basis correction and off-diagonal terms, with their ground state (14 atoms, 24 k-points, 603 bands, 100 eV screening cutoff): 6.8 min on 4 vCPUs (Intel Xeon).", "r²SCAN+SOC single point with band energies (14 atoms, 40 k-points, with a search for the band edges over many further k-points): 14 s on 16 vCPUs (AMD EPYC).", "Together these used 69 vCPU-minutes."]}}